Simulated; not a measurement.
{"material": "I4/mmm KrF₂(101) on Fm-3m SrO(100)", "family": "junctions of semiconductors and insulators", "design": {"substrate": "SrO", "film": "KrF2", "fit": 1}, "method": "Our DFT code. r²SCAN+rVV10 with PAW at 480 eV and a dipole correction, on two stoichiometric slabs that meet at one interface, in vacuum. A metal's slab is about 12 Å thick, and another's about 18 to 22 Å, or less in the densest crystals. The learned potential PET-MAD, with D3, thins the strained film, relaxes each slab's far face, and searches the placings of a few stored endings. It moves a magnetic metal, and some other magnets, only as a whole, and those thin as a usual metal does. For up to three pairs of endings, DFT then relaxes up to 6 Å on each side of the interface, with the rest of the film rigid, and the same atoms of each slab alone. The values are those of the pair with the highest work of separation less the cost of its two cuts, which is the potential's less what the bare slabs gain in DFT. Band edges are the unstrained bulk crystals' in HSE06, plus spin–orbit shifts from r²SCAN in VASP where an element is as heavy as Cu (in a magnet, only with Se, Br, Te or I). They are lined up by the atoms' potentials in each slab's middle, and followed to the interface along any field there. Where a metal's carriers enter r²SCAN's own bands, they are read just behind the relaxed atoms. The crystals were relaxed once beforehand in VASP's r²SCAN+rVV10, and PET-MAD ranked their faces.", "check_against_measurements": {"summary": "The valence offsets were compared with published measurements on 103 pairs, whatever face was measured, and the conduction offsets on 40, many of them derived from measured gaps. They were 0.91 and 0.93 eV off (root mean square). Half of the valence offsets were within 0.38 eV, but 19 missed by over 1 eV, and the worst by 3.9 eV. Sorted afterwards, those with a face that is said to be made neutral by a partly filled plane, or with a warning of a field, did no better than predicting no change, and those with a gap of over 6 eV were about 1.2 eV off. The work and the dipole are unchecked. About a fifth of the library was added after this comparison: most of its magnets, ordered alloys and semimetals, every crystal of over 24 atoms, and those with Pr, Nd or a noble gas.", "properties": {"valence offset": {"bar": "missed, with a mean error in a change of 0.92 eV, against a bar of 0.35 and 1.76 for predicting no change", "least_change_taken_as_resolved": "0.95 eV"}, "conduction offset": {"bar": "missed, with a mean error in a change of 0.70 eV, against a bar of 0.35 and 1.42 for predicting no change", "least_change_taken_as_resolved": "0.95 eV"}}}, "known_limit": "Our DFT code often warns that a k-mesh, which is shifted off Γ, lacks the crystal's symmetry. For 107 bulk crystals with that warning, the HSE06 gaps were within 0.1 eV of VASP's. Its effect on the slabs is untested.", "no_result": "In the learned potential PET-MAD the two crystals' atoms mix at once, so the search found no abrupt interface.", "run_times": ["r²SCAN+rVV10 potentials and edges of a bulk crystal in our DFT code, 2 runs (2 to 3 atoms): 4 to 6 s each on 16 vCPUs (AMD EPYC, Intel Xeon).", "HSE06 band edges of a bulk crystal in our DFT code, 2 runs (2 to 3 atoms): 5 to 6 s each on 16 vCPUs (AMD EPYC, Intel Xeon)."]}